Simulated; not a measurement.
{"material": "P6₃/mmc MoTe₂(0001) on Cmcm SnSe(010)", "family": "junctions of semiconductors and insulators", "design": {"substrate": "SnSe Cmcm", "film": "MoTe2", "fit": 1}, "method": "One abrupt interface between two stoichiometric slabs in vacuum, at 0 K, with the film strained to the substrate. Indices are on the axes of each space group's standard setting. Each crystal was relaxed beforehand in r²SCAN+rVV10 in VASP. The learned potential PET-MAD ranked its faces and endings, and with D3 chose the arrangement, and but for magnetic metals and some other magnets set the film's thinning and inner displacements and each slab's far face, which DFT holds as they are. r²SCAN+rVV10 in our DFT code (PAW, 480 eV, dipole correction) relaxed up to 6 Å on each side of the interface, and the same atoms of each slab alone, for up to three pairs of endings. The values are those of the pair with the highest work of separation less the cost of its two cuts, which is the potential's less what the bare slabs gain in DFT. Band edges are those of the unstrained bulk crystals in HSE06, plus any spin–orbit shift from r²SCAN in VASP, lined up by the atoms' potentials in each slab's middle, and followed to the interface along any field there.", "check_against_measurements": {"summary": "The valence offsets were compared with published measurements on 103 pairs, whatever face was measured, and the conduction offsets on 40, many of them derived from measured gaps. They were 0.91 and 0.93 eV off (root mean square). Half of the valence offsets were within 0.38 eV, but 19 missed by over 1 eV, and the worst by 3.9 eV. Sorted afterwards, those with a face that is said to be made neutral by a partly filled plane, or with a warning of a field, did no better than predicting no change, and those with a gap of over 6 eV were about 1.2 eV off. The work and the dipole are unchecked. About a fifth of the library was added after this comparison: most of its magnets, ordered alloys and semimetals, every crystal of over 24 atoms, and those with Pr, Nd or a noble gas.", "properties": {"valence offset": {"bar": "missed, with a mean error in a change of 0.92 eV, against a bar of 0.35 and 1.76 for predicting no change", "least_change_taken_as_resolved": "0.95 eV"}, "conduction offset": {"bar": "missed, with a mean error in a change of 0.70 eV, against a bar of 0.35 and 1.42 for predicting no change", "least_change_taken_as_resolved": "0.95 eV"}}}, "known_limit": "Our DFT code often warns that a k-mesh, which is shifted off Γ, lacks the crystal's symmetry. For 107 bulk crystals with that warning, the HSE06 gaps were within 0.1 eV of VASP's. Its effect on the slabs is untested.", "warnings": ["Nothing tests how far the two crystals would react in time, or whether this interface could be grown. Other faces, endings or oxygen contents can give very different values."], "substrate": {"formula": "SnSe", "space_group": "Cmcm", "lattice_lengths_A": [4.255, 11.738, 4.228], "face": "(010)", "cells_in_the_ending": 1, "outer_planes_before_relaxing": "SnSe, SnSe at 2.8 Å", "on_the_relaxed_bare_face": "each element's outermost atom lies at a depth of 0.0 Å for Sn and 0.2 Å for Se", "hse06_gap_eV": 0.49, "r2scan_rvv10_gap_without_spin_orbit_coupling_eV": 0.32, "spin_orbit_coupling_included": true, "bare_ionisation_energy_eV": 4.45, "bare_electron_affinity_eV": 3.96}, "film": {"formula": "MoTe2", "space_group": "P6_3/mmc", "lattice_lengths_A": [3.546, 3.546, 14.239], "face": "(0001)", "cells_in_the_ending": 1, "outer_planes_before_relaxing": "Te, Mo at 1.8 Å", "on_the_relaxed_bare_face": "each element's outermost atom lies at a depth of 0.0 Å for Te and 1.8 Å for Mo", "note": "The lattice lengths are the unstrained crystal's, and the bare levels the strained film's.", "hse06_gap_eV": 1.21, "r2scan_rvv10_gap_without_spin_orbit_coupling_eV": 0.9, "spin_orbit_coupling_included": true, "bare_ionisation_energy_eV": 5.11, "bare_electron_affinity_eV": 3.91}, "fit": "5 cells of MoTe₂(0001) on 3 of SnSe(010), with [1-100] along [101], in 54.0 Å² and 108 atoms; the film is strained by +1.5% and −2.4% in the plane and +0.5% along its normal", "values": {"valence_offset_eV": -0.64, "conduction_offset_eV": 0.08, "work_of_separation_J_per_m2": 0.43, "shortest_distance_across_A": 3.67, "interface_dipole_eV": 0.02, "alignment": "between types I and II, as the two conduction edges are nearly level"}, "standard_errors": {}, "definitions": {"valence_offset_eV": "The film's valence edge less the substrate's.", "conduction_offset_eV": "The film's conduction edge less the substrate's.", "work_of_separation_J_per_m2": "The energy to part the interface into two relaxed slabs, with the film still strained.", "shortest_distance_across_A": "The shortest distance between an atom of the substrate and one of the film.", "interface_dipole_eV": "How far joining raises the film's levels against the substrate's, from where a common vacuum level puts them."}, "search": ["the learned potential PET-MAD, with D3's dispersion, relaxed 32 placings, and has a work of separation of 0.41 J/m² for this one", "SnSe ends, before relaxing and in one cell of its face, in SnSe, SnSe at 2.8 Å", "MoTe₂ ends, before relaxing and in one cell of its face, in Te, Mo at 1.8 Å"], "other_endings": [], "bonding": "shortest distance across 3.67 Å (Te–Sn, the film's atom first); contacts within 1.17 times their covalent radii and 0.7 Å of both atoms' shortest: none", "structure": {"cell_A": [[4.228, 4.255, 0.0], [-8.457, 4.255, 0.0], [0.0, 0.0, 64.0]], "symbols": "Sn Se Se Sn Sn Se Se Sn Sn Se Se Sn Sn Se Se Sn Sn Se Se Sn Sn Se Se Sn Sn Se Se Sn Sn Se Se Sn Sn Se Se Sn Sn Se Se Sn Sn Se Se Sn Sn Se Se Sn Te Mo Te Te Mo Te Te Mo Te Te Mo Te Te Mo Te Te Mo Te Te Mo Te Te Mo Te Te Mo Te Te Mo Te Te Mo Te Te Mo Te Te Mo Te Te Mo Te Te Mo Te Te Mo Te Te Mo Te Te Mo Te Te Mo Te Te Mo Te", "substrate_atoms": 48, "positions_from_the_learned_potential_A": [[-3.31, 4.09, 7.53], [-1.04, 6.31, 7.78], [-3.16, 4.18, 10.23], [-1.21, 6.19, 10.48], [-3.17, 6.38, 13.47], [-1.06, 4.26, 13.72], [-3.17, 6.38, 16.18], [-1.06, 4.26, 16.42], [-3.17, 4.26, 19.34], [-1.06, 6.38, 19.59], [-3.17, 4.26, 22.04], [-1.06, 6.38, 22.29], [-3.33, 6.75, 25.25], [-5.44, 4.34, 25.5], [-3.31, 6.47, 27.96], [-1.26, 4.53, 28.2], [-7.54, 4.09, 7.53], [-5.26, 6.31, 7.78], [-7.38, 4.18, 10.23], [-5.44, 6.19, 10.48], [1.06, 2.13, 13.47], [-5.29, 4.26, 13.72], [1.06, 2.13, 16.18], [-5.29, 4.26, 16.42], [-7.4, 4.26, 19.34], [-5.29, 6.38, 19.59], [-7.4, 4.26, 22.04], [-5.29, 6.38, 22.29], [0.76, 2.36, 25.26], [3.15, 4.46, 25.51], [1.04, 2.34, 27.97], [-5.41, 4.61, 28.2], [0.92, 4.09, 7.53], [-1.04, 2.06, 7.78], [1.07, 4.18, 10.23], [-1.21, 1.94, 10.48], [-3.17, 2.13, 13.47], [3.17, 4.26, 13.72], [-3.17, 2.13, 16.18], [3.17, 4.26, 16.42], [1.06, 4.26, 19.34], [-1.06, 2.13, 19.59], [1.06, 4.26, 22.04], [-1.06, 2.13, 22.29], [-3.39, 2.44, 25.25], [-1.28, 4.28, 25.5], [-3.39, 2.15, 27.96], [2.88, 4.45, 28.21], [-2.54, 2.3, 56.47], [-0.58, 1.72, 54.67], [-2.54, 2.3, 52.87], [-0.6, 1.69, 49.38], [-2.56, 2.27, 47.59], [-0.6, 1.69, 45.78], [-2.56, 2.27, 42.23], [-0.59, 1.69, 40.43], [-2.56, 2.27, 38.63], [-0.61, 1.66, 35.13], [-2.58, 2.25, 33.34], [-0.61, 1.67, 31.54], [-5.08, 4.85, 56.47], [-3.11, 4.27, 54.67], [-5.08, 4.85, 52.87], [-3.13, 4.24, 49.38], [-5.1, 4.82, 47.59], [-3.14, 4.24, 45.78], [-5.09, 4.83, 42.23], [-3.13, 4.25, 40.43], [-5.09, 4.83, 38.63], [-3.15, 4.22, 35.13], [-5.12, 4.8, 33.34], [-3.15, 4.21, 31.53], [-1.7, 5.7, 56.47], [0.27, 5.12, 54.67], [-1.69, 5.7, 52.87], [0.25, 5.09, 49.38], [-1.72, 5.68, 47.59], [0.25, 5.09, 45.78], [-1.71, 5.68, 42.23], [0.25, 5.1, 40.43], [-1.71, 5.68, 38.63], [0.23, 5.07, 35.13], [-1.74, 5.65, 33.34], [0.24, 5.06, 31.54], [0.84, 3.15, 56.47], [-5.65, 6.83, 54.67], [0.84, 3.15, 52.87], [-5.67, 6.8, 49.38], [0.82, 3.12, 47.59], [-5.67, 6.8, 45.78], [0.82, 3.12, 42.23], [-5.67, 6.8, 40.43], [0.83, 3.13, 38.63], [-5.69, 6.77, 35.13], [0.81, 3.1, 33.34], [-5.69, 6.77, 31.54], [-4.23, 8.26, 56.47], [-6.5, 3.42, 54.67], [-4.23, 8.26, 52.87], [-6.52, 3.39, 49.38], [-4.25, 8.23, 47.59], [-6.52, 3.39, 45.78], [-4.25, 8.23, 42.23], [-6.51, 3.4, 40.43], [-4.25, 8.23, 38.63], [-6.53, 3.37, 35.13], [-4.27, 8.2, 33.34], [-6.54, 3.36, 31.54]], "relaxed_positions_A": [[-3.31, 4.09, 7.53], [-1.04, 6.31, 7.78], [-3.16, 4.18, 10.23], [-1.21, 6.19, 10.48], [-3.17, 6.38, 13.47], [-1.06, 4.26, 13.72], [-3.17, 6.38, 16.18], [-1.06, 4.26, 16.42], [-3.17, 4.26, 19.34], [-1.06, 6.38, 19.59], [-3.17, 4.26, 22.04], [-1.06, 6.38, 22.29], [-3.28, 6.64, 25.23], [-5.39, 4.26, 25.47], [-3.28, 6.39, 27.95], [-1.27, 4.39, 28.18], [-7.54, 4.09, 7.53], [-5.26, 6.31, 7.78], [-7.38, 4.18, 10.23], [-5.44, 6.19, 10.48], [1.06, 2.13, 13.47], [-5.29, 4.26, 13.72], [1.06, 2.13, 16.18], [-5.29, 4.26, 16.42], [-7.4, 4.26, 19.34], [-5.29, 6.38, 19.59], [-7.4, 4.26, 22.04], [-5.29, 6.38, 22.29], [0.96, 2.39, 25.21], [3.12, 4.32, 25.46], [0.99, 2.18, 27.94], [-5.4, 4.49, 28.18], [0.92, 4.09, 7.53], [-1.04, 2.06, 7.78], [1.07, 4.18, 10.23], [-1.21, 1.94, 10.48], [-3.17, 2.13, 13.47], [3.17, 4.26, 13.72], [-3.17, 2.13, 16.18], [3.17, 4.26, 16.42], [1.06, 4.26, 19.34], [-1.06, 2.13, 19.59], [1.06, 4.26, 22.04], [-1.06, 2.13, 22.29], [-3.37, 2.3, 25.24], [-1.07, 4.35, 25.47], [-3.2, 2.22, 27.96], [3.06, 4.49, 28.17], [-2.55, 2.29, 56.46], [-0.59, 1.71, 54.67], [-2.55, 2.29, 52.87], [-0.6, 1.68, 49.38], [-2.57, 2.26, 47.58], [-0.61, 1.68, 45.78], [-2.57, 2.26, 42.23], [-0.6, 1.68, 40.43], [-2.56, 2.26, 38.63], [-0.6, 1.68, 35.09], [-2.56, 2.27, 33.29], [-0.6, 1.68, 31.5], [-5.09, 4.84, 56.46], [-3.12, 4.26, 54.67], [-5.09, 4.84, 52.87], [-3.14, 4.23, 49.38], [-5.11, 4.81, 47.58], [-3.14, 4.23, 45.78], [-5.1, 4.82, 42.23], [-3.14, 4.24, 40.43], [-5.1, 4.82, 38.63], [-3.14, 4.23, 35.09], [-5.1, 4.81, 33.29], [-3.14, 4.23, 31.49], [-1.7, 5.69, 56.46], [0.26, 5.11, 54.67], [-1.7, 5.69, 52.87], [0.24, 5.08, 49.38], [-1.72, 5.67, 47.58], [0.24, 5.08, 45.78], [-1.72, 5.67, 42.23], [0.25, 5.09, 40.43], [-1.72, 5.67, 38.63], [0.25, 5.08, 35.09], [-1.71, 5.66, 33.29], [0.26, 5.08, 31.5], [0.83, 3.14, 56.46], [-5.66, 6.82, 54.67], [0.83, 3.14, 52.87], [-5.68, 6.79, 49.38], [0.81, 3.11, 47.58], [-5.68, 6.79, 45.78], [0.82, 3.11, 42.23], [-5.67, 6.79, 40.43], [0.82, 3.12, 38.63], [-5.67, 6.78, 35.09], [0.83, 3.11, 33.29], [-5.67, 6.78, 31.49], [-4.24, 8.25, 56.46], [-6.5, 3.41, 54.67], [-4.24, 8.25, 52.87], [-6.52, 3.38, 49.38], [-4.26, 8.22, 47.58], [-6.53, 3.38, 45.78], [-4.26, 8.22, 42.23], [-6.52, 3.39, 40.43], [-4.26, 8.22, 38.63], [-6.52, 3.38, 35.09], [-4.26, 8.22, 33.29], [-6.52, 3.38, 31.5]], "largest_force_eV_per_A": 0.062}, "run_times": ["structure search with the learned potential PET-MAD and D3 (108 atoms): 131 s on 16 vCPUs (AMD EPYC).", "r²SCAN+rVV10 potentials and edges of a bulk crystal in our DFT code, 2 runs (4 to 6 atoms): 4 to 6 s each on 16 vCPUs (AMD EPYC).", "HSE06 band edges of a bulk crystal in our DFT code, 2 runs (4 to 6 atoms): 9 to 31 s each on 16 vCPUs (AMD EPYC, Intel Xeon).", "r²SCAN+rVV10 relaxation of a slab in our DFT code, 3 runs (48 to 108 atoms): 22 to 448 s each on 16 vCPUs (AMD EPYC, Intel Xeon).", "r²SCAN+rVV10 single point of a slab in our DFT code, 3 runs (48 to 108 atoms): 73 to 304 s each on 16 vCPUs (AMD EPYC, Intel Xeon)."]}